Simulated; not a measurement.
{"reaction": "PtH2(CH3)Cp + AlH3 → PtH3Cp + AlH2(CH3)", "what": "Exchange of ligands in the gas: CH3 on Pt changes places with H on the Al of AlH3.", "abbreviations": {"Cp": "cyclopentadienyl, C5H5"}, "about": "One reaction of two uncharged molecules in the gas. The first is a precursor for atomic layer or chemical vapour deposition, a fragment of one or the product of its earlier exchanges, and the other a co-reactant, etchant, by-product or radical that it may meet. Such reactions run where doses overlap, and are only analogues of those on a surface. The reaction was listed by rule, so the same pair may react faster in another way, and its molecules may never have been made. Each is taken as a monomer, though some, such as BH3 and many of Al's, dimerise. Formulas show which atoms are joined, and no multiple bonds.", "method": {"program": "PySCF 2.15.1, in Gaussian basis sets with density fitting. Elements beyond Kr have scalar-relativistic core potentials, and lighter ones no relativity.", "search": "The learned potential OrbMol-v2 searched each molecule's shapes, conformers and spins. It sought the path from random guesses with the bonds half made, and by drawing the free molecules together, and followed each saddle down on both sides. Isomers of one complex are taken to interconvert freely.", "structures": "The lowest few forms of each molecule and the lowest path's saddles were relaxed in ωB97X-D3(BJ), in def2-TZVP with def2-SVP on C and H. So were that path's intermediates, and the reactants' complex and the deepest one where the potential binds them by over 34 kJ/mol, in one whole spin. That functional also gave the harmonic vibrations (by finite differences), the dipoles, the Mayer bond orders and the Hirshfeld charges, whose free atoms are spherical, spin-restricted Hartree–Fock ones.", "energies": "Single points on those structures in def2-TZVPD, with no counterpoise correction. ωB97M-V is the main method, and each molecule has the spin that is lowest in it. Open shells are unrestricted, and so is a singlet saddle, pair's complex or molecule with a partly filled d shell, where ωB97X-D3(BJ) finds that lower. Those states were tested for stability only in that functional, from which the others start. The d⁰ molecules of Cr, Ru and Os were tested too, unless a doubt says otherwise, but are taken as open shells only where all four functionals prefer that by 8 kJ/mol or more, since exact exchange favours it. Other singlet molecules are restricted and untested. r²SCAN has no exact exchange, and usually puts barriers too low. Spin–orbit coupling is left out, but for the levels of free O, OH and halogen atoms, which are from separate first-order PBE0 runs in our DFT code.", "CCSD(T)": "On restricted Hartree–Fock orbitals with a frozen core, in def2-TZVPP, plus MP2's change on going to def2-QZVPP. It isn't extrapolated to a complete basis. Transition metals' outer s and p shells, and the d shells of Ga to Br and In to I, are correlated in these valence bases with no counterpoise correction, which overbinds their saddles and complexes (by up to 26 kJ/mol, or 39%, in a few tests in MP2).", "thermal_terms": "Ideal gases at 1 bar, of rigid rotors with unscaled harmonic vibrations, each in one conformer. The entropy of modes under about 100 cm⁻¹ is damped by Grimme's formula. All the methods share these terms.", "rates": "Transition-state theory from the free reactants over each saddle, with Eckart's tunnelling. That is in series with their meeting, as hard spheres 5 Å across, and with the products' parting, by detailed balance with such a meeting (or for a single product, with its falling apart at kT/h). They're forward rates, in the limit of high pressure, with any complex in a steady state. An error of 10 kJ/mol changes one eightfold at 300 °C. The shared entropies' error can be tenfold too, and isn't in the spread."}, "known_errors": ["Against measurements on small molecules, ωB97M-V missed three of our five marks. Its reaction enthalpies are off by 7 kJ/mol on average (8%) in 27 cases with no transition metal, which passed, and by 20 (24%) in 14 with one, which missed. Its 16 rates of abstraction are off threefold on average, which passed. Its 12 other rates are off twentyfold, and their changes between like cases by 106%, which missed. The worst are its only two of transition metals: Ti(NMe2)4 with NH3 is ten million times too slow, for no known reason, and Fe(CO)4 with H2, which changes spin, 20,000 times too fast. Its 20 activation energies are off by 7 kJ/mol (42%), which missed. In that order CCSD(T), which lacks that Ti case, is off by 6%, 16%, elevenfold, eightfold and 21%. Four more cases have no calculated rate. Nearly all the rates are of silanes and germanes, and none is of Mo, W, Ru, Rh or Ir, nor of an exchange between centres, a silylation, an addition to an oxo or a transfer of O.", "In 47 random cases with a rate, most of them small, a separate search from other random starts gave one over ten times higher in 1 (2%), by 300,000 times, and over ten times lower in 2.", "DFT refines only the potential's lowest saddle for a stage, unless that fails. "], "molecules": {"PtH2(CH3)Cp": {"spin": "singlet", "reacting_bonds": ["Pt–C 2.06 Å, order 0.91"], "charges_e": ["Pt +0.34"], "dipole_D": 1.7, "symmetry_number": 1}, "AlH3": {"spin": "singlet", "reacting_bonds": ["Al–H 1.59 Å, order 0.95"], "charges_e": ["Al +0.49"], "dipole_D": 0.0, "symmetry_number": 6}, "PtH3Cp": {"spin": "singlet", "reacting_bonds": ["Pt–H 1.55 Å, order 0.88"], "charges_e": ["Pt +0.25"], "dipole_D": 2.07, "symmetry_number": 1}, "AlH2(CH3)": {"spin": "singlet", "reacting_bonds": ["Al–C 1.95 Å, order 1.07"], "charges_e": ["Al +0.52"], "dipole_D": 0.82, "symmetry_number": 2}}, "reaction_enthalpy_at_298_K_kJ_mol": {"ωB97M-V": -73.5, "PW6B95-D3(BJ)": -69.7, "PBE0-D3(BJ)": -71.8, "r²SCAN-D4": -72.5, "CCSD(T)": -67.8, "range": "5.7 kJ/mol, 8% of their mean size", "signs": "agree"}, "of_which_zero_point_kJ_mol": 0.1, "ωB97M-V_reaction_free_energy_at_1_bar_kJ_mol": {"100 °C": -88.8, "200 °C": -92.6, "300 °C": -96.4, "400 °C": -100.2}, "paths": [{"whole_spin": "singlet", "tries": 200, "path": "The lowest found. A lower one may exist.", "stages": [{"imaginary_mode_cm-1": "405i", "enthalpy_over_the_free_reactants_at_298_K_kJ_mol": {"ωB97M-V": 30.8, "PW6B95-D3(BJ)": 21.5, "PBE0-D3(BJ)": 18.7, "r²SCAN-D4": 15.3, "CCSD(T)": 36.8, "range": "21.5 kJ/mol, 87% of their mean size", "signs": "agree"}, "of_which_zero_point_kJ_mol": 6.8, "entropy_at_298_K_J_mol_K": -151.7, "parting": ["Pt–C 2.11 Å, order 0.76", "Al–H 1.61 Å, order 0.82"], "forming": ["Pt–H 2.31 Å, order 0.10", "Al–C 2.42 Å, order 0.29"], "other_bonds_between_the_two": ["Pt–Al 2.70 Å, order 0.30"], "charge_on_the_first_reactants_atoms_e": 0.24, "structure_Å": "Pt 0.00 0.00 0.00; C -1.59 1.31 -0.48; H -1.26 2.35 -0.57; H -1.92 0.95 -1.46; H -2.54 1.31 0.10; C 0.68 -2.33 1.04; H 1.05 -2.43 2.05; C -0.63 -2.54 0.62; H -1.47 -2.84 1.24; C -0.72 -2.15 -0.78; H -1.61 -2.25 -1.41; C 0.58 -1.84 -1.23; H 0.87 -1.60 -2.26; C 1.43 -1.78 -0.08; H 2.51 -1.61 -0.09; H 0.64 0.77 -1.15; H 0.67 1.18 0.74; Al -1.58 1.04 1.93; H -1.07 2.50 2.28; H -3.12 0.68 2.13; H -0.62 -0.22 2.22"}, {"no_saddle_in_DFT": "The potential has one between an intermediate with both the old and the new bonds and the products' complex. DFT converged one from it, but its descents didn't reach those minima.", "electronic_energy_of_the_potentials_saddle_over_the_free_reactants_kJ_mol": {"ωB97M-V": -14.8, "PW6B95-D3(BJ)": -25.1, "PBE0-D3(BJ)": -33.5, "r²SCAN-D4": -43.2, "range": "28.4 kJ/mol, 97% of their mean size", "signs": "agree"}}], "lowest_complexes_found": [{"what": "the products' complex", "enthalpy_over_the_free_reactants_at_298_K_kJ_mol": {"ωB97M-V": -120.7, "PW6B95-D3(BJ)": -120.6, "PBE0-D3(BJ)": -125.2, "r²SCAN-D4": -124.9, "range": "4.6 kJ/mol, 4% of their mean size", "signs": "agree"}, "entropy_at_298_K_J_mol_K": -136.4, "parting": ["Pt–C 3.83 Å, order 0.00", "Al–H 3.67 Å, order 0.00"], "forming": ["Pt–H 1.55 Å, order 0.83", "Al–C 1.96 Å, order 1.07"], "other_bonds_between_the_two": ["Pt–Al 2.77 Å, order 0.33"], "charge_on_the_first_reactants_atoms_e": 0.16}, {"what": "the reactants' complex", "enthalpy_over_the_free_reactants_at_298_K_kJ_mol": {"ωB97M-V": -51.1, "PW6B95-D3(BJ)": -56.7, "PBE0-D3(BJ)": -58.3, "r²SCAN-D4": -57.3, "range": "7.2 kJ/mol, 13% of their mean size", "signs": "agree"}, "entropy_at_298_K_J_mol_K": -144.8, "parting": ["Pt–C 2.07 Å, order 0.90", "Al–H 1.60 Å, order 0.93"], "forming": ["Pt–H 3.31 Å, order 0.00", "Al–C 3.11 Å, order 0.04"], "other_bonds_between_the_two": ["Pt–Al 2.78 Å, order 0.32", "H–Al 2.07 Å, order 0.16"], "charge_on_the_first_reactants_atoms_e": 0.34}, {"what": "an intermediate with both the old and the new bonds", "enthalpy_over_the_free_reactants_at_298_K_kJ_mol": {"ωB97M-V": -17.9, "PW6B95-D3(BJ)": -25.5, "PBE0-D3(BJ)": -37.8, "r²SCAN-D4": -47.8, "range": "29.9 kJ/mol, 93% of their mean size", "signs": "agree"}, "entropy_at_298_K_J_mol_K": -148.5, "parting": ["Pt–C 2.32 Å, order 0.34", "Al–H 1.88 Å, order 0.28"], "forming": ["Pt–H 1.63 Å, order 0.58", "Al–C 2.09 Å, order 0.70"], "other_bonds_between_the_two": ["Pt–Al 2.49 Å, order 0.44", "H–Al 1.99 Å, order 0.15"], "charge_on_the_first_reactants_atoms_e": 0.09}]}], "rates": {"°C": [100, 200, 300, 400], "log10_rate_constant_cm3_per_molecule_and_s": {"ωB97M-V": [-18.6, -17.5, -16.8, -16.2], "PW6B95-D3(BJ)": [-17.3, -16.5, -16.0, -15.5], "PBE0-D3(BJ)": [-16.9, -16.2, -15.7, -15.3], "r²SCAN-D4": [-16.4, -15.8, -15.4, -15.0], "CCSD(T)": [-19.5, -18.2, -17.3, -16.7], "range": [3.1, 2.4, 1.9, 1.7]}, "ωB97M-V_log10_chance_per_collision": [-9.2, -8.2, -7.5, -7.0], "ωB97M-V_limited_at_300_°C_by": "a saddle", "ωB97M-V_tunnelling_factor_at_the_highest_saddle": [1.1, 1.1, 1.0, 1.0]}, "doubts": ["Some of these results are doubtful; see the notes after them."], "notes_on_the_results": {"doubts": ["A stage of the singlet path has no saddle in DFT, and its rate takes that stage to be no bottleneck."]}, "run_times": ["search over shapes, conformers and spins, with the learned potential OrbMol-v2, 4 runs (4 to 17 atoms): 13 to 86 s each on 4 vCPUs (AMD EPYC, Intel Xeon).", "ωB97X-D3(BJ) relaxations and vibrations, and single points in four functionals, in PySCF, 2 runs (14 to 17 atoms): 737 to 812 s each on 8 vCPUs (AMD EPYC, Intel Xeon).", "ωB97X-D3(BJ) relaxations and vibrations, and single points in four functionals, in PySCF, 2 runs (4 to 7 atoms): 15 to 45 s each on 4 vCPUs (AMD EPYC).", "search for a reaction's path, with the learned potential OrbMol-v2, 2 runs (21 atoms): 874 to 1,297 s each on 16 vCPUs (AMD EPYC).", "ωB97X-D3(BJ) saddle search and vibrations, and single points in four functionals, in PySCF, 2 runs (21 atoms): 2,313 to 4,148 s each on 8 vCPUs (AMD EPYC).", "ωB97X-D3(BJ) relaxation of a complex, its vibrations, and single points in four functionals, in PySCF, 3 runs (21 atoms): 1,625 to 2,573 s each on 8 vCPUs (AMD EPYC).", "CCSD(T) in a triple-zeta basis, and MP2 in that and a quadruple-zeta one, in PySCF, 2 runs (17 to 21 atoms): 3,691 to 6,311 s each on 32 vCPUs (AMD EPYC).", "CCSD(T) in a triple-zeta basis, and MP2 in that and a quadruple-zeta one, in PySCF, 2 runs (4 to 7 atoms): 7 to 32 s each on 4 vCPUs (AMD EPYC).", "CCSD(T) in a triple-zeta basis, and MP2 in that and a quadruple-zeta one, in PySCF (14 atoms): 1,393 s on 16 vCPUs (AMD EPYC)."]}